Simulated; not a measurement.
{"material": "Im-3m Fe(110) on Cmc2₁ Mg₂PN₃(100)", "family": "metals on semiconductors and insulators", "design": {"substrate": "Mg2PN3", "film": "Fe", "fit": 1}, "method": "One abrupt interface between two stoichiometric slabs in vacuum, at 0 K, with the film strained to the substrate. Indices are on the axes of each space group's standard setting. Each crystal was relaxed beforehand in r²SCAN+rVV10 in VASP. The learned potential PET-MAD ranked its faces and endings, and with D3 chose the arrangement, and but for magnetic metals and some other magnets set the film's thinning and inner displacements and each slab's far face, which DFT holds as they are. r²SCAN+rVV10 in our DFT code (PAW, 480 eV, dipole correction) relaxed up to 6 Å on each side of the interface, and the same atoms of each slab alone, for up to three pairs of endings. The values are those of the pair with the highest work of separation less the cost of its two cuts, which is the potential's less what the bare slabs gain in DFT. Band edges are those of the unstrained bulk crystals in HSE06, plus any spin–orbit shift from r²SCAN in VASP, lined up by the atoms' potentials in each slab's middle, and followed to the interface along any field there.", "check_against_measurements": {"summary": "The barriers were compared with published measurements on 249 pairs, whatever face was measured and with a pair's two barriers related by its measured gap, and were 0.45 eV off for electrons and 0.53 for holes (root mean square), with the largest misses on wide gaps. Their differences between two substrates under one metal beat predicting none, though for electrons only narrowly without the gaps of over 5 eV, but those between two metals on one substrate didn't: they were 0.44 eV off against 0.38, though 70% of those measured at 0.2 eV or more had the right sign. The works were compared with those of 62 pairs, mostly from liquid drops on ceramics or glass and then raised by 28% (the median by which the solid metals' calculated surface energies exceed their liquids' measured surface tensions), and were 0.76 J/m² too high on average, most of all on nitrides, SiC and diamond, and their differences were worse than predicting none (1.04 against 0.54 J/m²). The dipole is unchecked. Where two metals' barriers were calculated to differ by 0.65 eV or more, the measured difference was typically a third of that, so a ranking of metals is the calculation's, and may not hold in real contacts. The 25 electron barriers that were calculated at 0.6 eV or less, with 1.5 eV or more for holes, were 0.5 eV too low on average. About a fifth of the library was added after this comparison: most of its magnets, ordered alloys and semimetals, every crystal of over 24 atoms, and those with Pr, Nd or a noble gas. Eleven electron barriers with those metals, seven of them Cr's, were then 0.77 eV off, or 0.43 without Cr on BN, which was 2.2 eV too low. Three more were stopped unfinished.", "properties": {"electron barrier": {"bar": "missed, with an error in a change of substrate of 0.63 eV, against a bar of 0.40 and 1.31 for predicting no change", "least_change_taken_as_resolved": "0.65 eV"}, "hole barrier": {"bar": "missed, with an error in a change of substrate of 0.80 eV, against a bar of 0.40 and 1.71 for predicting no change", "least_change_taken_as_resolved": "0.8 eV"}}, "failed": {"a barrier's change between two metals on one substrate": "an error of 0.44 eV, against a bar of 0.40 and 0.38 for predicting no change", "work of separation": "an error in a change of 1.04 J/m², against a bar of 0.45 and 0.54 for predicting no change"}}, "known_limit": "Against measurements of liquid metals on crystals with a gap, this method's works of separation did worse than predicting no change. They are those of ideal, clean faces, and can be many times the measured ones, above all on diamond, SiC and nitrides.", "warnings": ["Nothing tests how far the two crystals would react in time, or whether this interface could be grown. Other faces, endings or oxygen contents can give very different values."], "substrate": {"formula": "Mg2PN3", "space_group": "Cmc2_1", "lattice_lengths_A": [9.699, 5.637, 4.687], "face": "(100)", "cells_in_the_ending": 1, "outer_planes_before_relaxing": "Mg₂N₂, P₂N₂ at 1.6 Å, Mg₂N₂ at 3.1 Å", "on_the_relaxed_bare_face": "each element's outermost atom lies at a depth of 0.0 Å for Mg, 0.1 Å for N and 1.5 Å for P", "hse06_gap_eV": 5.15, "r2scan_rvv10_gap_without_spin_orbit_coupling_eV": 4.32, "spin_orbit_coupling_included": false, "bare_ionisation_energy_eV": 4.45, "bare_electron_affinity_eV": -0.7}, "film": {"formula": "Fe", "space_group": "Im-3m", "lattice_lengths_A": [2.855, 2.855, 2.855], "face": "(110)", "cells_in_the_ending": 1, "outer_planes_before_relaxing": "Fe, Fe at 2.0 Å", "note": "The lattice lengths are the unstrained crystal's, and the bare levels the strained film's.", "bare_work_function_eV": 4.93}, "fit": "9 cells of Fe(110) on 2 of Mg₂PN₃(100), with [1-13] along [001], in 52.8 Å² and 150 atoms; the film is strained by +3.7% and −1.8% in the plane and −1.1% along its normal", "values": {"electron_barrier_eV": 3.04, "hole_barrier_eV": 2.11, "work_of_separation_J_per_m2": 1.6, "shortest_distance_across_A": 2.03, "interface_dipole_eV": 2.59}, "standard_errors": {}, "definitions": {"electron_barrier_eV": "The substrate's conduction edge less the Fermi level.", "hole_barrier_eV": "The Fermi level less the substrate's valence edge.", "work_of_separation_J_per_m2": "The energy to part the interface into two relaxed slabs, with the film still strained.", "shortest_distance_across_A": "The shortest distance between an atom of the substrate and one of the film.", "interface_dipole_eV": "How far joining raises the film's levels against the substrate's, from where a common vacuum level puts them."}, "search": ["the learned potential PET-MAD, with D3's dispersion, relaxed 32 placings, and has a work of separation of 1.59 J/m² for this one", "Mg₂PN₃ ends, before relaxing and in one cell of its face, in Mg₂N₂, P₂N₂ at 1.6 Å, Mg₂N₂ at 3.1 Å", "the potential has no spin, and was given Cr in place of Fe", "in the search, ferromagnetic Fe kept its bulk's structure throughout"], "other_endings": [], "bonding": "shortest distance across 2.03 Å (Fe–N, the film's atom first); contacts within 1.17 times their covalent radii and 0.7 Å of both atoms' shortest: Fe–N 3.8 per nm² at 2.03–2.05 Å, Fe–Mg 18.9 per nm² at 2.64–3.18 Å", "structure": {"cell_A": [[4.687, 0.0, 0.0], [0.0, 11.274, 0.0], [0.0, 0.0, 43.2]], "symbols": "Mg Mg N N P P N N N N Mg Mg Mg Mg N N P P N N N N Mg Mg Mg Mg N N P P N N N N Mg Mg Mg Mg N N P P N N N N Mg Mg Mg Mg N N P P N N N N Mg Mg Mg Mg N N P P N N N N Mg Mg Mg Mg N N P P N N N N Mg Mg Mg Mg N N P P N N N N Mg Mg Fe Fe Fe Fe Fe Fe Fe Fe Fe Fe Fe Fe Fe Fe Fe Fe Fe Fe Fe Fe Fe Fe Fe Fe Fe Fe Fe Fe Fe Fe Fe Fe Fe Fe Fe Fe Fe Fe Fe Fe Fe Fe Fe Fe Fe Fe Fe Fe Fe Fe Fe Fe Fe Fe", "substrate_atoms": 96, "positions_from_the_learned_potential_A": [[2.38, 1.9, 6.73], [0.04, 3.74, 6.73], [4.47, 1.73, 6.84], [2.13, 3.91, 6.84], [2.45, 4.71, 8.21], [0.1, 0.93, 8.2], [4.11, 5.02, 8.23], [1.77, 0.61, 8.23], [2.11, 3.92, 9.59], [4.46, 1.71, 9.59], [4.68, 3.76, 9.82], [2.33, 1.88, 9.82], [2.34, 4.7, 11.5], [4.68, 0.94, 11.5], [4.45, 4.53, 11.72], [2.11, 1.11, 11.72], [2.44, 1.91, 13.08], [0.1, 3.73, 13.08], [4.11, 2.2, 13.08], [1.76, 3.44, 13.08], [2.11, 1.11, 14.44], [4.45, 4.53, 14.44], [4.68, 0.94, 14.67], [2.34, 4.7, 14.67], [2.34, 1.88, 16.34], [4.68, 3.75, 16.34], [4.45, 1.71, 16.57], [2.11, 3.93, 16.57], [2.44, 4.72, 17.93], [0.1, 0.91, 17.93], [4.11, 5.02, 17.93], [1.76, 0.62, 17.93], [2.11, 3.93, 19.29], [4.45, 1.71, 19.29], [4.69, 3.75, 19.5], [2.35, 1.88, 19.49], [2.35, 4.69, 21.16], [0.01, 0.93, 21.15], [4.44, 4.53, 21.39], [2.12, 1.09, 21.35], [2.46, 1.88, 22.72], [0.11, 3.71, 22.74], [4.12, 2.18, 22.7], [1.77, 3.41, 22.69], [2.11, 1.04, 24.04], [4.47, 4.51, 24.09], [0.09, 0.89, 24.18], [2.31, 4.71, 24.18], [2.38, 7.53, 6.73], [0.04, 9.38, 6.73], [4.47, 7.37, 6.84], [2.13, 9.55, 6.84], [2.45, 10.34, 8.21], [0.1, 6.57, 8.2], [4.11, 10.66, 8.23], [1.77, 6.25, 8.23], [2.11, 9.56, 9.59], [4.46, 7.35, 9.59], [4.68, 9.4, 9.82], [2.33, 7.51, 9.82], [2.34, 10.34, 11.5], [4.68, 6.57, 11.5], [4.45, 10.16, 11.72], [2.11, 6.75, 11.72], [2.44, 7.54, 13.08], [0.1, 9.37, 13.08], [4.11, 7.84, 13.08], [1.76, 9.08, 13.08], [2.11, 6.75, 14.44], [4.45, 10.16, 14.44], [4.68, 6.57, 14.67], [2.34, 10.34, 14.67], [2.34, 7.52, 16.34], [4.68, 9.39, 16.34], [4.45, 7.35, 16.57], [2.11, 9.56, 16.57], [2.44, 10.36, 17.93], [0.1, 6.55, 17.93], [4.11, 10.65, 17.93], [1.76, 6.26, 17.93], [2.11, 9.56, 19.29], [4.45, 7.35, 19.29], [4.67, 9.4, 19.54], [2.33, 7.51, 19.53], [2.34, 10.33, 21.19], [4.68, 6.57, 21.19], [4.44, 10.19, 21.53], [2.1, 6.72, 21.48], [2.44, 7.54, 22.84], [0.13, 9.35, 22.87], [4.1, 7.84, 22.78], [1.78, 9.06, 22.77], [2.08, 6.75, 24.23], [4.57, 10.12, 24.29], [4.61, 6.51, 24.24], [2.46, 10.35, 24.24], [3.68, 4.11, 36.47], [2.38, 3.49, 34.47], [3.68, 4.11, 32.47], [2.38, 3.49, 30.48], [3.68, 4.11, 28.48], [2.38, 3.49, 26.48], [4.2, 6.62, 36.47], [2.9, 5.99, 34.47], [4.2, 6.62, 32.47], [2.9, 5.99, 30.48], [4.2, 6.62, 28.48], [2.9, 5.99, 26.48], [1.6, 5.37, 36.47], [0.3, 4.74, 34.47], [1.6, 5.37, 32.47], [0.3, 4.74, 30.48], [1.6, 5.37, 28.48], [0.3, 4.74, 26.48], [0.04, 9.13, 36.47], [3.42, 8.5, 34.47], [0.04, 9.13, 32.47], [3.42, 8.5, 30.48], [0.04, 9.13, 28.48], [3.42, 8.5, 26.48], [2.12, 7.87, 36.47], [0.82, 7.25, 34.47], [2.12, 7.87, 32.47], [0.82, 7.25, 30.48], [2.12, 7.87, 28.48], [0.82, 7.25, 26.48], [0.56, 0.36, 36.47], [3.94, 11.0, 34.47], [0.56, 0.36, 32.47], [3.94, 11.0, 30.48], [0.56, 0.36, 28.48], [3.94, 11.0, 26.48], [2.64, 10.38, 36.47], [1.34, 9.75, 34.47], [2.64, 10.38, 32.47], [1.34, 9.75, 30.48], [2.64, 10.38, 28.48], [1.34, 9.75, 26.48], [1.08, 2.86, 36.47], [4.46, 2.24, 34.47], [1.08, 2.86, 32.47], [4.46, 2.24, 30.48], [1.08, 2.86, 28.48], [4.46, 2.24, 26.48], [3.16, 1.61, 36.47], [1.86, 0.98, 34.47], [3.16, 1.61, 32.47], [1.86, 0.98, 30.48], [3.16, 1.61, 28.48], [1.86, 0.98, 26.48]], "relaxed_positions_A": [[2.38, 1.9, 6.73], [0.04, 3.74, 6.73], [4.47, 1.73, 6.84], [2.13, 3.91, 6.84], [2.45, 4.71, 8.21], [0.1, 0.93, 8.2], [4.11, 5.02, 8.23], [1.77, 0.61, 8.23], [2.11, 3.92, 9.59], [4.46, 1.71, 9.59], [4.68, 3.76, 9.82], [2.33, 1.88, 9.82], [2.34, 4.7, 11.5], [4.68, 0.94, 11.5], [4.45, 4.53, 11.72], [2.11, 1.11, 11.72], [2.44, 1.91, 13.08], [0.1, 3.73, 13.08], [4.11, 2.2, 13.08], [1.76, 3.44, 13.08], [2.11, 1.11, 14.44], [4.45, 4.53, 14.44], [4.68, 0.94, 14.67], [2.34, 4.7, 14.67], [2.34, 1.88, 16.34], [4.68, 3.75, 16.34], [4.45, 1.71, 16.57], [2.11, 3.93, 16.57], [2.44, 4.72, 17.93], [0.1, 0.91, 17.93], [4.11, 5.02, 17.93], [1.76, 0.62, 17.93], [2.11, 3.93, 19.29], [4.45, 1.71, 19.29], [4.67, 3.76, 19.52], [2.33, 1.88, 19.52], [2.34, 4.69, 21.2], [-0.01, 0.95, 21.21], [4.45, 4.52, 21.44], [2.11, 1.12, 21.44], [2.44, 1.91, 22.81], [0.12, 3.74, 22.81], [4.1, 2.21, 22.82], [1.77, 3.43, 22.8], [2.08, 1.07, 24.15], [4.51, 4.59, 24.17], [-0.05, 0.92, 24.35], [2.36, 4.7, 24.34], [2.38, 7.53, 6.73], [0.04, 9.38, 6.73], [4.47, 7.37, 6.84], [2.13, 9.55, 6.84], [2.45, 10.34, 8.21], [0.1, 6.57, 8.2], [4.11, 10.66, 8.23], [1.77, 6.25, 8.23], [2.11, 9.56, 9.59], [4.46, 7.35, 9.59], [4.68, 9.4, 9.82], [2.33, 7.51, 9.82], [2.34, 10.34, 11.5], [4.68, 6.57, 11.5], [4.45, 10.16, 11.72], [2.11, 6.75, 11.72], [2.44, 7.54, 13.08], [0.1, 9.37, 13.08], [4.11, 7.84, 13.08], [1.76, 9.08, 13.08], [2.11, 6.75, 14.44], [4.45, 10.16, 14.44], [4.68, 6.57, 14.67], [2.34, 10.34, 14.67], [2.34, 7.52, 16.34], [4.68, 9.39, 16.34], [4.45, 7.35, 16.57], [2.11, 9.56, 16.57], [2.44, 10.36, 17.93], [0.1, 6.55, 17.93], [4.11, 10.65, 17.93], [1.76, 6.26, 17.93], [2.11, 9.56, 19.29], [4.45, 7.35, 19.29], [4.68, 9.39, 19.52], [2.33, 7.52, 19.52], [2.33, 10.34, 21.19], [4.68, 6.56, 21.19], [4.45, 10.19, 21.41], [2.1, 6.73, 21.41], [2.44, 7.54, 22.78], [0.1, 9.38, 22.77], [4.1, 7.84, 22.73], [1.76, 9.07, 22.74], [2.13, 6.73, 24.15], [4.44, 10.17, 24.14], [4.67, 6.66, 24.32], [2.34, 10.26, 24.33], [3.68, 4.15, 36.61], [2.37, 3.53, 34.61], [3.68, 4.15, 32.61], [2.38, 3.53, 30.62], [3.72, 4.19, 28.63], [2.37, 3.59, 26.81], [4.2, 6.66, 36.61], [2.9, 6.03, 34.61], [4.2, 6.66, 32.61], [2.89, 6.03, 30.6], [4.19, 6.66, 28.61], [2.95, 6.1, 26.6], [1.59, 5.41, 36.61], [0.29, 4.78, 34.61], [1.59, 5.41, 32.61], [0.3, 4.79, 30.61], [1.57, 5.39, 28.54], [0.14, 4.56, 26.19], [0.03, 9.16, 36.61], [3.42, 8.54, 34.61], [0.03, 9.16, 32.61], [3.42, 8.54, 30.64], [0.02, 9.15, 28.64], [3.43, 8.55, 26.55], [2.11, 7.91, 36.61], [0.81, 7.29, 34.61], [2.11, 7.91, 32.61], [0.81, 7.28, 30.61], [2.13, 7.93, 28.63], [0.87, 7.3, 26.73], [0.55, 0.4, 36.61], [3.94, 11.04, 34.61], [0.55, 0.4, 32.61], [3.94, 11.05, 30.62], [0.58, 0.41, 28.57], [3.88, 11.0, 26.66], [2.64, 10.42, 36.61], [1.33, 9.79, 34.61], [2.64, 10.42, 32.61], [1.33, 9.79, 30.62], [2.65, 10.42, 28.63], [1.29, 9.8, 26.75], [1.07, 2.9, 36.61], [4.46, 2.28, 34.61], [1.07, 2.9, 32.61], [4.45, 2.27, 30.62], [1.07, 2.9, 28.66], [4.47, 2.19, 26.79], [3.16, 1.65, 36.61], [1.85, 1.02, 34.61], [3.16, 1.65, 32.61], [1.85, 1.02, 30.62], [3.12, 1.63, 28.63], [2.02, 1.19, 26.18]], "largest_force_eV_per_A": 0.024}, "run_times": ["structure search with the learned potential PET-MAD and D3 (150 atoms): 421 s on 16 vCPUs (AMD EPYC).", "r²SCAN+rVV10 potentials and edges of a bulk crystal in our DFT code (12 atoms): 14 s on 16 vCPUs (Intel Xeon).", "HSE06 band edges of a bulk crystal in our DFT code (12 atoms): 14 s on 16 vCPUs (AMD EPYC).", "r²SCAN+rVV10 relaxation of a slab in our DFT code, 4 runs (54 to 150 atoms): 59 to 3,671 s each on 16 vCPUs (AMD EPYC).", "r²SCAN+rVV10 single point of a slab in our DFT code (150 atoms): 360 s on 60 vCPUs (AMD EPYC).", "r²SCAN+rVV10 single point of a slab in our DFT code, 2 runs (54 to 96 atoms): 82 to 105 s each on 16 vCPUs (AMD EPYC)."]}